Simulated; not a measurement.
{"formula": "YMnSi2", "space_group": "Cmcm", "property": "magnetic ground state among collinear orders", "method": {"name": "r²SCAN", "program": "dft", "known_error": "On metals of V to Ni other than oxides and halides in our tests, it told rightly whether a magnet has a net moment or is an antiferromagnet in 82 of 96, made strong magnets' net moments 14% too large on average, and gave moments to 13 of 22 that have no magnetic order. Its competing phases and elements may have used any of our builds. Put on one zero, their energies agreed within 0.13 meV per atom in nine of ten, but about one magnetic run in fifty ended in another state."}, "notes": ["The moments are spins alone, and a site's is that within a sphere whose radius is about 0.4 of its atom's shortest bond.", "A label such as Si1 counts that element's sites, in the structure's order.", "Plain r²SCAN's moments in the antiferromagnetic metals that we tested were about right where the measured ones are large, but 1 to 2 μB too high where those are about 2 μB or less. Plain r²SCAN also gives moments, small or large, to many metals that have no magnetic order."], "caution": "Some of these results are doubtful; see the notes after them.", "values": {"magnetic_order": "antiferromagnetic", "kind_of_order_is_decided_in_this_method": false, "net_moment_μB_per_formula_unit": 0.0, "site_moments_μB": {"Mn": [2.27, -2.27], "Si1": [0.09, -0.09]}, "list_of_orders": [{"order": "parallel spins", "energy_meV_per_magnetic_atom": 0}, {"order": "the ground state's order (spins opposed in none of the Mn–Mn pairs at 2.78 Å and all at 8.89 Å)", "energy_meV_per_magnetic_atom": 0.1}, {"order": "spins opposed in half of the Mn–Mn pairs at 2.78 Å and half at 8.89 Å", "energy_meV_per_magnetic_atom": 36}, {"order": "spins opposed in half of the Mn–Mn pairs at 2.78 Å and all at 8.89 Å (2.7 μB on Mn)", "energy_meV_per_magnetic_atom": 40}, {"order": "spins opposed in all of the Mn–Mn pairs at 2.78 Å and all at 8.89 Å (2.9 μB on Mn)", "energy_meV_per_magnetic_atom": 155}]}, "structure": {"cell": {"a": 3.931, "b": 17.389, "c": 3.931}, "sites": [["Y", "4c", 0, 0.1007, 0.25], ["Mn", "4c", 0, 0.7494, 0.25], ["Si", "4c", 0, 0.3265, 0.25], ["Si", "4c", 0, 0.4644, 0.25]], "relaxed_in": "r²SCAN", "starting_structure": "a guess, made by putting other elements into another crystal's structure, and relaxing or resizing it with learned potentials"}, "ground_state": {"method": "r²SCAN", "program": "dft", "energy_above_hull_meV_per_atom": 0}, "notes_on_the_results": {"notes": ["By their coarse meshes of k-points, the list's energies can be several meV off.", "The magnetic order is undecided, since the lowest states are too close to rank with confidence. One of them has a net moment of 2.1 μB per formula unit, and the values are for another. Spins are parallel out to 8.79 Å, and opposed in all of the Mn–Mn pairs at 8.89 Å and in all at 8.91 Å. The spins form alternating (010) layers, 8.7 Å apart.", "This is the lowest state found from 15 collinear starts. The list's distances and energies, per Mn, are from rougher runs with fewer k-points, on the structure relaxed from parallel spins. With the full k-points, and relaxed only where that promised a gain, this state lies 1.1 meV per Mn below parallel spins. Relaxing this order promised next to no gain, so its structure is the one to which the parallel start relaxed. The list leaves out further states, from +53 up."]}}